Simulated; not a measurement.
{"material": "Pmn2₁ Te₂SO₇(010) on C2/m MgV₂O₆(001)", "family": "junctions of semiconductors and insulators", "design": {"substrate": "MgV2O6", "film": "Te2SO7", "fit": 1}, "method": "One abrupt interface between two stoichiometric slabs in vacuum, at 0 K, with the film strained to the substrate. Indices are on the axes of each space group's standard setting. Each crystal was relaxed beforehand in r²SCAN+rVV10 in VASP. The learned potential PET-MAD ranked its faces and endings, and with D3 chose the arrangement, and but for magnetic metals and some other magnets set the film's thinning and inner displacements and each slab's far face, which DFT holds as they are. r²SCAN+rVV10 in our DFT code (PAW, 480 eV, dipole correction) relaxed up to 6 Å on each side of the interface, and the same atoms of each slab alone, for up to three pairs of endings. The values are those of the pair with the highest work of separation less the cost of its two cuts, which is the potential's less what the bare slabs gain in DFT. Band edges are those of the unstrained bulk crystals in HSE06, plus any spin–orbit shift from r²SCAN in VASP, lined up by the atoms' potentials in each slab's middle, and followed to the interface along any field there.", "check_against_measurements": {"summary": "The valence offsets were compared with published measurements on 103 pairs, whatever face was measured, and the conduction offsets on 40, many of them derived from measured gaps. They were 0.91 and 0.93 eV off (root mean square). Half of the valence offsets were within 0.38 eV, but 19 missed by over 1 eV, and the worst by 3.9 eV. Sorted afterwards, those with a face that is said to be made neutral by a partly filled plane, or with a warning of a field, did no better than predicting no change, and those with a gap of over 6 eV were about 1.2 eV off. The work and the dipole are unchecked. About a fifth of the library was added after this comparison: most of its magnets, ordered alloys and semimetals, every crystal of over 24 atoms, and those with Pr, Nd or a noble gas.", "properties": {"valence offset": {"bar": "missed, with a mean error in a change of 0.92 eV, against a bar of 0.35 and 1.76 for predicting no change", "least_change_taken_as_resolved": "0.95 eV"}, "conduction offset": {"bar": "missed, with a mean error in a change of 0.70 eV, against a bar of 0.35 and 1.42 for predicting no change", "least_change_taken_as_resolved": "0.95 eV"}}}, "known_limit": "Our DFT code often warns that a k-mesh, which is shifted off Γ, lacks the crystal's symmetry. For 107 bulk crystals with that warning, the HSE06 gaps were within 0.1 eV of VASP's. Its effect on the slabs is untested.", "warnings": ["Nothing tests how far the two crystals would react in time, or whether this interface could be grown. Other faces, endings or oxygen contents can give very different values."], "substrate": {"formula": "MgV2O6", "space_group": "C2/m", "lattice_lengths_A": [9.242, 3.469, 6.634], "face": "(001)", "cells_in_the_ending": 1, "outer_planes_before_relaxing": "O, V at 0.5 Å, O at 0.9 Å, O at 2.0 Å", "on_the_relaxed_bare_face": "each element's outermost atom lies at a depth of 0.0 Å for O, 0.6 Å for V and 2.8 Å for Mg", "hse06_gap_eV": 3.98, "r2scan_rvv10_gap_without_spin_orbit_coupling_eV": 2.85, "spin_orbit_coupling_included": false, "bare_ionisation_energy_eV": 8.02, "bare_electron_affinity_eV": 4.04}, "film": {"formula": "Te2SO7", "space_group": "Pmn2_1", "lattice_lengths_A": [8.824, 6.931, 4.598], "face": "(010)", "cells_in_the_ending": 1, "outer_planes_before_relaxing": "O, SO₂ at 1.5 Å, O at 2.4 Å", "on_the_relaxed_bare_face": "each element's outermost atom lies at a depth of 0.0 Å for O, 1.3 Å for S and 3.2 Å for Te", "note": "The lattice lengths are the unstrained crystal's, and the bare levels the strained film's.", "hse06_gap_eV": 4.83, "r2scan_rvv10_gap_without_spin_orbit_coupling_eV": 4.11, "spin_orbit_coupling_included": true, "bare_ionisation_energy_eV": 9.08, "bare_electron_affinity_eV": 4.26}, "fit": "2 cells of Te₂SO₇(010) on 5 of MgV₂O₆(001), with [001] along [100], in 80.1 Å² and 255 atoms; the film is strained by +0.5% and −1.7% in the plane and +0.5% along its normal", "values": {"valence_offset_eV": -1.59, "conduction_offset_eV": -0.75, "work_of_separation_J_per_m2": 0.17, "shortest_distance_across_A": 2.35, "interface_dipole_eV": -0.53, "alignment": "staggered (type II), with the lower conduction edge in Te₂SO₇ and the higher valence edge in MgV₂O₆"}, "standard_errors": {}, "definitions": {"valence_offset_eV": "The film's valence edge less the substrate's.", "conduction_offset_eV": "The film's conduction edge less the substrate's.", "work_of_separation_J_per_m2": "The energy to part the interface into two relaxed slabs, with the film still strained.", "shortest_distance_across_A": "The shortest distance between an atom of the substrate and one of the film.", "interface_dipole_eV": "How far joining raises the film's levels against the substrate's, from where a common vacuum level puts them."}, "search": ["the learned potential PET-MAD, with D3's dispersion, relaxed 32 placings, and has a work of separation of 0.22 J/m² for this one", "MgV₂O₆ ends, before relaxing and in one cell of its face, in O, V at 0.5 Å, O at 0.9 Å, O at 2.0 Å", "Te₂SO₇ ends, before relaxing and in one cell of its face, in O, SO₂ at 1.5 Å, O at 2.4 Å"], "other_endings": [], "bonding": "shortest distance across 2.35 Å (O–V, the film's atom first); contacts within 1.17 times their covalent radii and 0.7 Å of both atoms' shortest: O–V 2.5 per nm² at 2.35 Å", "structure": {"cell_A": [[0.0, 9.242, 0.0], [-8.672, 4.621, 0.0], [0.0, 0.0, 56.0]], "symbols": "O V O O Mg O O V O O V O O Mg O O V O O V O O Mg O O V O O V O O Mg O O V O O V O O Mg O O V O O V O O Mg O O V O O V O O Mg O O V O O V O O Mg O O V O O V O O Mg O O V O O V O O Mg O O V O O V O O Mg O O V O O V O O Mg O O V O O V O O Mg O O V O O V O O Mg O O V O O V O O Mg O O V O O S O O O Te Te O O O O O O Te Te O O O O S S O O O O Te Te O O O O O O Te Te O O O O S S O O O O Te Te O O O O O O Te Te O O O S O O S O O O Te Te O O O O O O Te Te O O O O S S O O O O Te Te O O O O O O Te Te O O O O S S O O O O Te Te O O O O O O Te Te O O O S O", "substrate_atoms": 135, "positions_from_the_learned_potential_A": [[-5.2, 10.29, 7.2], [-3.47, 10.53, 7.85], [-3.46, 2.84, 8.33], [-3.47, 9.61, 9.25], [-3.47, 3.94, 10.01], [-5.2, 2.8, 10.72], [-5.2, 9.6, 11.76], [-5.2, 11.22, 12.16], [-3.47, 2.22, 12.71], [-5.2, 3.66, 13.46], [-3.47, 3.93, 13.99], [-5.2, 10.18, 14.39], [-3.47, 3.1, 15.45], [-5.2, 11.2, 16.12], [-3.47, 10.07, 16.79], [-5.2, 2.99, 17.86], [-5.2, 4.62, 18.25], [-5.2, 9.5, 18.79], [-3.47, 10.94, 19.53], [-5.21, 11.2, 20.08], [-5.22, 3.58, 20.47], [-5.22, 10.38, 21.52], [-6.9, 9.21, 22.3], [-3.47, 3.48, 22.89], [-3.47, 10.27, 23.89], [-3.47, 2.6, 24.33], [-5.12, 2.86, 25.04], [-3.47, 5.67, 7.2], [-1.73, 5.91, 7.85], [-1.73, 7.46, 8.33], [-1.73, 4.99, 9.25], [-1.74, 8.56, 10.01], [-3.47, 7.42, 10.72], [-3.47, 4.98, 11.76], [-3.47, 6.6, 12.16], [-1.73, 6.85, 12.71], [-3.47, 8.28, 13.46], [-1.73, 8.55, 13.99], [-3.47, 5.56, 14.39], [-1.73, 7.72, 15.45], [-3.47, 6.58, 16.12], [-1.73, 5.45, 16.79], [-3.47, 7.61, 17.86], [-3.47, 9.24, 18.25], [-3.47, 4.88, 18.79], [-1.73, 6.32, 19.53], [-3.47, 6.58, 20.07], [-3.47, 8.21, 20.46], [-3.47, 5.75, 21.5], [-5.18, 4.56, 22.24], [-1.78, 8.16, 22.93], [-1.88, 5.67, 23.87], [-1.79, 7.22, 24.34], [-3.47, 7.52, 25.1], [-1.73, 1.05, 7.2], [-8.67, 5.91, 7.85], [-8.67, 7.46, 8.33], [-8.67, 4.99, 9.25], [-0.0, 3.94, 10.01], [-1.73, 2.8, 10.72], [-1.73, 9.6, 11.76], [-1.73, 1.97, 12.16], [-8.67, 6.85, 12.71], [-1.73, 3.66, 13.46], [-8.67, 8.55, 13.99], [-1.73, 0.94, 14.39], [-8.67, 7.72, 15.45], [-1.73, 1.96, 16.12], [-8.67, 5.45, 16.79], [-1.73, 2.99, 17.86], [-1.73, 4.62, 18.25], [-1.73, 9.5, 18.79], [-0.0, 1.7, 19.53], [-1.73, 1.95, 20.08], [-1.72, 3.58, 20.47], [-1.72, 1.14, 21.52], [-3.47, 9.19, 22.23], [-0.0, 3.6, 23.08], [-0.06, 1.17, 23.93], [-0.02, 2.69, 24.48], [-1.83, 2.86, 25.04], [-8.67, 10.29, 7.2], [-6.93, 10.53, 7.85], [-6.93, 12.08, 8.33], [-6.93, 9.61, 9.25], [-6.94, 3.94, 10.01], [-8.67, 12.05, 10.72], [-8.67, 9.6, 11.76], [-8.67, 11.22, 12.16], [-6.94, 11.47, 12.71], [-0.0, 8.28, 13.46], [-6.94, 3.93, 13.99], [-0.0, 5.56, 14.39], [-6.94, 12.34, 15.45], [-8.67, 11.2, 16.12], [-6.94, 10.07, 16.79], [-8.67, 12.23, 17.86], [-8.67, 13.86, 18.25], [-8.67, 9.5, 18.79], [-6.94, 10.94, 19.53], [-8.67, 11.19, 20.1], [-8.66, 12.8, 20.52], [-8.66, 10.35, 21.54], [-1.77, 4.56, 22.24], [-6.93, 12.84, 23.09], [-6.88, 10.41, 23.94], [-6.92, 11.93, 24.48], [-0.14, 7.43, 24.95], [-6.94, 5.67, 7.2], [-5.2, 5.91, 7.85], [-5.2, 7.46, 8.33], [-5.2, 4.99, 9.25], [-5.21, 8.56, 10.01], [-6.94, 7.42, 10.72], [-6.94, 4.98, 11.76], [-6.94, 6.6, 12.16], [-5.2, 6.85, 12.71], [-6.94, 8.28, 13.46], [-5.2, 8.55, 13.99], [-6.94, 5.56, 14.39], [-5.2, 7.72, 15.45], [-6.94, 6.58, 16.12], [-5.2, 5.45, 16.79], [-6.94, 7.61, 17.86], [-6.94, 9.24, 18.25], [-6.94, 4.88, 18.79], [-5.2, 6.32, 19.53], [-6.94, 6.56, 20.1], [-6.95, 8.18, 20.52], [-6.95, 5.73, 21.54], [-0.04, 9.2, 22.3], [-5.16, 8.15, 22.94], [-5.07, 5.67, 23.87], [-5.15, 7.22, 24.35], [-6.81, 7.43, 24.95], [-3.48, 7.01, 48.8], [-3.48, 2.98, 47.51], [-4.7, 3.85, 47.3], [-2.25, 3.84, 47.3], [-3.48, 6.6, 46.38], [-5.2, 5.04, 45.54], [-1.74, 5.02, 45.52], [-5.93, 3.39, 44.9], [-1.03, 3.36, 44.9], [-3.48, 4.48, 44.89], [-7.8, 6.79, 43.54], [-5.39, 5.69, 43.62], [-1.54, 5.66, 43.61], [-6.04, 11.98, 43.0], [-0.9, 2.71, 42.99], [-3.5, 7.17, 41.93], [-7.82, 4.32, 41.91], [-6.57, 6.21, 41.07], [-0.34, 6.23, 41.07], [-7.8, 5.39, 40.89], [-3.47, 3.08, 40.57], [-4.68, 3.93, 40.39], [-2.23, 3.89, 40.39], [-3.48, 6.64, 39.55], [-7.84, 4.85, 39.53], [-5.25, 5.06, 38.52], [-1.7, 5.04, 38.47], [-5.86, 3.34, 37.92], [-1.2, 3.3, 37.87], [-3.5, 4.54, 37.93], [-7.83, 6.86, 36.56], [-5.53, 5.6, 36.62], [-1.54, 5.65, 36.58], [-6.03, 11.97, 36.02], [-0.91, 2.75, 35.97], [-3.5, 7.17, 34.97], [-7.82, 4.32, 34.94], [-6.57, 6.21, 34.1], [-0.34, 6.23, 34.11], [-7.8, 5.39, 33.93], [-3.47, 3.08, 33.61], [-4.68, 3.93, 33.43], [-2.23, 3.89, 33.43], [-3.48, 6.64, 32.59], [-7.82, 4.86, 32.56], [-5.22, 5.07, 31.54], [-1.72, 5.09, 31.53], [-5.91, 3.44, 30.78], [-1.0, 3.47, 30.77], [-3.47, 4.42, 31.03], [-7.73, 6.78, 29.57], [-5.17, 5.8, 29.67], [-1.79, 5.84, 29.68], [-6.14, 11.95, 28.96], [-0.79, 2.72, 28.95], [-7.69, 4.32, 28.19], [-6.22, 6.09, 27.37], [-0.72, 6.09, 27.37], [-7.43, 5.25, 27.01], [-7.09, 4.52, 25.84], [-3.48, 2.39, 48.8], [-3.48, 7.6, 47.51], [-4.7, 8.47, 47.3], [-2.25, 8.46, 47.3], [-3.48, 1.98, 46.38], [-5.2, 9.67, 45.54], [-1.74, 9.64, 45.52], [-5.93, 8.01, 44.9], [-1.03, 7.98, 44.9], [-3.48, 9.1, 44.89], [-7.8, 11.41, 43.54], [-5.39, 10.31, 43.62], [-1.54, 1.04, 43.61], [-6.04, 7.36, 43.0], [-0.9, 7.34, 42.99], [-3.5, 2.55, 41.93], [-7.82, 8.94, 41.91], [-6.57, 10.83, 41.07], [-0.34, 1.61, 41.07], [-7.8, 10.01, 40.89], [-3.47, 7.7, 40.57], [-4.68, 8.55, 40.39], [-2.23, 8.51, 40.39], [-3.48, 2.02, 39.55], [-7.84, 9.48, 39.53], [-5.25, 9.69, 38.52], [-1.7, 9.66, 38.47], [-5.86, 7.96, 37.92], [-1.2, 7.92, 37.87], [-3.5, 9.16, 37.93], [-7.83, 11.48, 36.56], [-5.53, 10.22, 36.62], [-1.54, 1.03, 36.58], [-6.03, 7.34, 36.02], [-0.91, 7.37, 35.97], [-3.5, 2.55, 34.97], [-7.82, 8.94, 34.94], [-6.57, 10.83, 34.1], [-0.34, 1.61, 34.11], [-7.8, 10.01, 33.93], [-3.47, 7.7, 33.61], [-4.68, 8.55, 33.43], [-2.23, 8.51, 33.43], [-3.48, 2.02, 32.59], [-7.81, 9.48, 32.56], [-5.25, 9.68, 31.56], [-1.69, 9.7, 31.55], [-5.88, 7.99, 30.97], [-1.04, 8.02, 30.96], [-3.47, 9.16, 30.96], [-7.89, 11.4, 29.57], [-5.47, 10.28, 29.61], [-1.48, 1.06, 29.62], [-5.98, 7.4, 29.04], [-0.96, 7.42, 29.03], [-7.93, 8.94, 28.19], [-7.0, 10.74, 26.91], [-8.62, 6.12, 26.91], [-8.19, 9.87, 27.01], [-8.54, 9.14, 25.84]], "relaxed_positions_A": [[-5.2, 10.29, 7.2], [-3.47, 10.53, 7.85], [-3.46, 2.84, 8.33], [-3.47, 9.61, 9.25], [-3.47, 3.94, 10.01], [-5.2, 2.8, 10.72], [-5.2, 9.6, 11.76], [-5.2, 11.22, 12.16], [-3.47, 2.22, 12.71], [-5.2, 3.66, 13.46], [-3.47, 3.93, 13.99], [-5.2, 10.18, 14.39], [-3.47, 3.1, 15.45], [-5.2, 11.2, 16.12], [-3.47, 10.07, 16.79], [-5.2, 2.99, 17.86], [-5.2, 4.62, 18.25], [-5.2, 9.5, 18.79], [-3.47, 10.94, 19.53], [-5.21, 11.2, 20.07], [-5.21, 3.58, 20.47], [-5.21, 10.38, 21.52], [-6.91, 9.24, 22.25], [-3.47, 3.48, 22.89], [-3.47, 10.27, 23.9], [-3.47, 2.6, 24.32], [-5.13, 2.87, 25.04], [-3.47, 5.67, 7.2], [-1.73, 5.91, 7.85], [-1.73, 7.46, 8.33], [-1.73, 4.99, 9.25], [-1.74, 8.56, 10.01], [-3.47, 7.42, 10.72], [-3.47, 4.98, 11.76], [-3.47, 6.6, 12.16], [-1.73, 6.85, 12.71], [-3.47, 8.28, 13.46], [-1.73, 8.55, 13.99], [-3.47, 5.56, 14.39], [-1.73, 7.72, 15.45], [-3.47, 6.58, 16.12], [-1.73, 5.45, 16.79], [-3.47, 7.61, 17.86], [-3.47, 9.24, 18.25], [-3.47, 4.88, 18.79], [-1.73, 6.32, 19.53], [-3.47, 6.58, 20.06], [-3.47, 8.21, 20.46], [-3.47, 5.75, 21.5], [-5.18, 4.6, 22.2], [-1.77, 8.14, 22.93], [-1.85, 5.66, 23.87], [-1.78, 7.22, 24.33], [-3.47, 7.51, 25.08], [-1.73, 1.05, 7.2], [-8.67, 5.91, 7.85], [-8.67, 7.46, 8.33], [-8.67, 4.99, 9.25], [-0.0, 3.94, 10.01], [-1.73, 2.8, 10.72], [-1.73, 9.6, 11.76], [-1.73, 1.97, 12.16], [-8.67, 6.85, 12.71], [-1.73, 3.66, 13.46], [-8.67, 8.55, 13.99], [-1.73, 0.94, 14.39], [-8.67, 7.72, 15.45], [-1.73, 1.96, 16.12], [-8.67, 5.45, 16.79], [-1.73, 2.99, 17.86], [-1.73, 4.62, 18.25], [-1.73, 9.5, 18.79], [0.0, 1.7, 19.53], [-1.73, 1.96, 20.07], [-1.72, 3.58, 20.47], [-1.73, 1.13, 21.52], [-3.47, 9.22, 22.2], [0.0, 3.6, 23.05], [-0.06, 1.15, 23.92], [-0.01, 2.69, 24.44], [-1.81, 2.87, 25.04], [-8.67, 10.29, 7.2], [-6.93, 10.53, 7.85], [-6.93, 12.08, 8.33], [-6.93, 9.61, 9.25], [-6.94, 3.94, 10.01], [-8.67, 12.05, 10.72], [-8.67, 9.6, 11.76], [-8.67, 11.22, 12.16], [-6.94, 11.47, 12.71], [0.0, 8.28, 13.46], [-6.94, 3.93, 13.99], [0.0, 5.56, 14.39], [-6.94, 12.34, 15.45], [-8.67, 11.2, 16.12], [-6.94, 10.07, 16.79], [-8.67, 12.23, 17.86], [-8.67, 13.86, 18.25], [-8.67, 9.5, 18.79], [-6.94, 10.94, 19.53], [-8.67, 11.19, 20.09], [-8.67, 12.81, 20.51], [-8.66, 10.35, 21.53], [-1.76, 4.6, 22.2], [-6.94, 12.84, 23.06], [-6.88, 10.39, 23.92], [-6.92, 11.93, 24.45], [-0.11, 7.42, 24.97], [-6.94, 5.67, 7.2], [-5.2, 5.91, 7.85], [-5.2, 7.46, 8.33], [-5.2, 4.99, 9.25], [-5.21, 8.56, 10.01], [-6.94, 7.42, 10.72], [-6.94, 4.98, 11.76], [-6.94, 6.6, 12.16], [-5.2, 6.85, 12.71], [-6.94, 8.28, 13.46], [-5.2, 8.55, 13.99], [-6.94, 5.56, 14.39], [-5.2, 7.72, 15.45], [-6.94, 6.58, 16.12], [-5.2, 5.45, 16.79], [-6.94, 7.61, 17.86], [-6.94, 9.24, 18.25], [-6.94, 4.88, 18.79], [-5.2, 6.32, 19.53], [-6.94, 6.57, 20.09], [-6.94, 8.19, 20.51], [-6.95, 5.73, 21.53], [-0.03, 9.24, 22.25], [-5.17, 8.14, 22.93], [-5.09, 5.66, 23.87], [-5.16, 7.22, 24.33], [-6.83, 7.42, 24.97], [-3.48, 7.01, 48.83], [-3.48, 2.99, 47.55], [-4.7, 3.85, 47.34], [-2.25, 3.85, 47.33], [-3.48, 6.61, 46.41], [-5.2, 5.05, 45.57], [-1.74, 5.02, 45.56], [-5.93, 3.39, 44.94], [-1.03, 3.36, 44.94], [-3.48, 4.49, 44.93], [-7.81, 6.8, 43.57], [-5.39, 5.7, 43.66], [-1.54, 5.66, 43.64], [-6.04, 11.99, 43.04], [-0.91, 2.72, 43.02], [-3.5, 7.17, 41.97], [-7.82, 4.33, 41.94], [-6.57, 6.21, 41.1], [-0.34, 6.24, 41.11], [-7.8, 5.39, 40.93], [-3.47, 3.09, 40.61], [-4.68, 3.94, 40.43], [-2.23, 3.9, 40.43], [-3.48, 6.65, 39.59], [-7.84, 4.86, 39.56], [-5.25, 5.07, 38.56], [-1.7, 5.04, 38.5], [-5.86, 3.34, 37.95], [-1.2, 3.3, 37.91], [-3.5, 4.55, 37.97], [-7.83, 6.87, 36.6], [-5.53, 5.61, 36.65], [-1.54, 5.66, 36.61], [-6.03, 11.97, 36.06], [-0.91, 2.76, 36.01], [-3.5, 7.17, 35.0], [-7.82, 4.33, 34.98], [-6.57, 6.21, 34.14], [-0.34, 6.24, 34.14], [-7.8, 5.39, 33.96], [-3.47, 3.09, 33.64], [-4.68, 3.94, 33.47], [-2.23, 3.9, 33.46], [-3.48, 6.65, 32.63], [-7.82, 4.86, 32.6], [-5.22, 5.07, 31.53], [-1.72, 5.08, 31.51], [-5.89, 3.45, 30.77], [-1.03, 3.47, 30.75], [-3.47, 4.44, 31.03], [-7.74, 6.81, 29.61], [-5.16, 5.84, 29.7], [-1.79, 5.87, 29.7], [-6.14, 11.94, 28.95], [-0.79, 2.71, 28.93], [-7.65, 4.32, 28.28], [-6.25, 6.12, 27.42], [-0.69, 6.11, 27.42], [-7.43, 5.25, 27.08], [-7.11, 4.52, 25.9], [-3.48, 2.39, 48.83], [-3.48, 7.61, 47.55], [-4.7, 8.48, 47.34], [-2.25, 8.47, 47.33], [-3.48, 1.99, 46.41], [-5.2, 9.67, 45.57], [-1.74, 9.64, 45.56], [-5.93, 8.01, 44.94], [-1.03, 7.98, 44.94], [-3.48, 9.11, 44.93], [-7.81, 11.42, 43.57], [-5.39, 10.32, 43.66], [-1.54, 1.04, 43.64], [-6.04, 7.37, 43.04], [-0.91, 7.34, 43.02], [-3.5, 2.55, 41.97], [-7.82, 8.95, 41.94], [-6.57, 10.84, 41.1], [-0.34, 1.62, 41.11], [-7.8, 10.01, 40.93], [-3.47, 7.71, 40.61], [-4.68, 8.56, 40.43], [-2.23, 8.52, 40.43], [-3.48, 2.03, 39.59], [-7.84, 9.48, 39.56], [-5.25, 9.69, 38.56], [-1.7, 9.66, 38.5], [-5.86, 7.97, 37.95], [-1.2, 7.92, 37.91], [-3.5, 9.17, 37.97], [-7.83, 11.49, 36.6], [-5.53, 10.23, 36.65], [-1.54, 1.04, 36.61], [-6.03, 7.35, 36.06], [-0.91, 7.38, 36.01], [-3.5, 2.55, 35.0], [-7.82, 8.95, 34.98], [-6.57, 10.84, 34.14], [-0.34, 1.62, 34.14], [-7.8, 10.01, 33.96], [-3.47, 7.71, 33.64], [-4.68, 8.56, 33.47], [-2.23, 8.52, 33.46], [-3.48, 2.03, 32.63], [-7.8, 9.48, 32.6], [-5.24, 9.7, 31.57], [-1.7, 9.71, 31.55], [-5.87, 8.01, 31.0], [-1.05, 8.03, 30.98], [-3.47, 9.18, 30.97], [-7.87, 11.42, 29.61], [-5.46, 10.29, 29.65], [-1.48, 1.06, 29.65], [-5.99, 7.43, 29.06], [-0.94, 7.44, 29.05], [-7.96, 8.94, 28.27], [-6.96, 10.71, 27.02], [-8.65, 6.09, 27.02], [-8.18, 9.87, 27.07], [-8.51, 9.14, 25.91]], "largest_force_eV_per_A": 0.219}, "run_times": ["structure search with the learned potential PET-MAD and D3 (255 atoms): 658 s on 16 vCPUs (Intel Xeon).", "r²SCAN+rVV10 potentials and edges of a bulk crystal in our DFT code, 2 runs (9 to 20 atoms): 6 to 8 s each on 16 vCPUs (AMD EPYC).", "HSE06 band edges of a bulk crystal in our DFT code, 2 runs (9 to 20 atoms): 11 to 12 s each on 16 vCPUs (Intel Xeon).", "r²SCAN+rVV10 relaxation of a slab in our DFT code, 3 runs (120 to 255 atoms): 178 to 1,787 s each on 16 vCPUs (AMD EPYC, Intel Xeon).", "r²SCAN+rVV10 single point of a slab in our DFT code (255 atoms): 941 s on 60 vCPUs (Intel Xeon).", "r²SCAN+rVV10 single point of a slab in our DFT code, 2 runs (120 to 135 atoms): 155 to 224 s each on 16 vCPUs (AMD EPYC, Intel Xeon)."]}